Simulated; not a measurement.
{"formula": "LaY3O6", "space_group": "C2", "property": "surface energy and band edges", "of": {"face": "(1 1 0)", "terminations": ["O, with LaO at 0.15 Å and YO at 0.31 Å beneath it as cut", "La, with Y2O4 at 0.18 Å beneath it as cut"]}, "method": {"name": "r²SCAN on a slab", "program": "dft"}, "notes": ["The cut breaks 8.5 Y–O (2.27 to 2.35 Å) and 6.1 La–O (2.40 to 2.46 Å) bonds per nm², for the two new faces together.", "The slab's two sides differ, so its energy and stress are their means, and any pair of numbers is in the order of the terminations.", "The slab is bare and stoichiometric. A learned potential (PET-OMat) chose its cut.", "The remaining notes are on the crystal's structure and ground state.", "The gap in r²SCAN is typically 20 to 30% too narrow, by our tests."], "caution": "Some of these results are doubtful; see the notes after them.", "structure": {"cell": {"a": 15.293, "b": 10.789, "c": 10.785, "beta": 134.85}, "sites": [["La", "2a", 0, 0, 0], ["La", "2a", 0, 0.4939, 0], ["La", "4c", 0.03, 0.7764, 0.2831], ["Y", "2b", 0, 0.0609, 0.5], ["Y", "2b", 0, 0.5543, 0.5], ["Y", "4c", 0.0344, 0.2758, 0.7812], ["Y", "4c", 0.2415, 0.2789, 0.7386], ["Y", "4c", 0.2485, 0.5261, 0.9667], ["Y", "4c", 0.2487, 0.0262, 0.5339], ["Y", "4c", 0.2497, 0.2742, 0.249], ["O", "4c", 0.1056, 0.4049, 0.7045], ["O", "4c", 0.114, 0.1517, 0.0087], ["O", "4c", 0.1152, 0.1755, 0.4747], ["O", "4c", 0.1156, 0.9096, 0.5266], ["O", "4c", 0.1232, 0.3699, 0.2684], ["O", "4c", 0.1227, 0.6482, 0.2189], ["O", "4c", 0.123, 0.6698, 0.7568], ["O", "4c", 0.1317, 0.8761, 0.993], ["O", "4c", 0.1519, 0.1361, 0.7811], ["O", "4c", 0.1534, 0.6302, 0.5256], ["O", "4c", 0.1565, 0.4112, 0.0219], ["O", "4c", 0.1591, 0.9171, 0.2917]], "relaxed_in": "r²SCAN", "starting_structure": "a guess, made by putting other elements into another crystal's structure, and relaxing or resizing it with learned potentials", "slab": {"atoms": 120, "thickness_A": 22.9, "surface_cell": {"a": 9.36, "b": 9.36, "gamma": 109.6}}}, "values": {"mean_surface_energy_J_per_m2": null, "ionisation_energy_eV": null, "electron_affinity_eV": null}, "ground_state": {"method": "r²SCAN", "program": "dft", "energy_above_hull_meV_per_atom": 22, "magnetic_order": "none"}, "notes_on_the_results": {"notes": ["As cut, the slab has an electric field inside, from a polar cut or from charge that passes between its sides, and it wasn't relaxed. Another termination of this face needn't have one. Such a field tilts a slab's levels, and makes its energy depend on its thickness. So its figures are unreliable, and none is given as a value."], "on_the_method": {"known_error": "None applies, since it gives no value."}}, "run_times": {"this_property": ["The learned potential PET-OMat, first guess at the structure, which DFT may not use (40 atoms): 14 s on 4 vCPUs (AMD EPYC).", "The learned potential PET-OMat, screening and relaxations of candidate slabs, 6 runs: from 52 s (at most 128 atoms, 1 face) to 12 min (at most 128 atoms, 12 faces) on 16 vCPUs (Intel Xeon), summing to 23 min.", "r²SCAN single point, 22 runs: from 18 s (40 atoms, 36 k-points) to 4.9 min (240 atoms, 4 k-points, cell with vacuum) on 16 vCPUs (AMD EPYC), summing to 32 min.", "r²SCAN relaxation in a fixed cell, 6 runs (4 k-points, cell with vacuum): from 39 s (80 atoms, 5 steps) to 95 s (120 atoms, 6 steps) on 16 vCPUs (AMD EPYC), summing to 6.7 min.", "r²SCAN single point with band energies, 3 runs (120 atoms, 9 k-points, bands at 14 k-points, cell with vacuum): 3.4 to 3.9 min each on 16 vCPUs (AMD EPYC), summing to 11 min.", "r²SCAN single point with band energies, 2 runs (40 atoms, bands at 1 k-point): 36 s (2×2×2 k-mesh) and 53 s (16 k-points) on 4 vCPUs (AMD EPYC).", "HSE06 single point with band energies (40 atoms, 2×2×2 k-mesh, bands at 1 k-point): 38 s on 16 vCPUs (AMD EPYC).", "HSE06 single point, 3 runs (80 atoms, 4 k-points, cell with vacuum): 41 to 60 min each on 32 vCPUs (AMD EPYC), summing to 2.5 h.", "Together these used 99 vCPU-hours.", "These runs were for 8 cuts of its faces together."]}}